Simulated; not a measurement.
{"material": "P6₃/mmc Hf(0001) on R-3c Al₂O₃(0001)", "family": "metals on semiconductors and insulators", "design": {"substrate": "Al2O3", "film": "Hf", "fit": 1}, "method": "One abrupt interface between two stoichiometric slabs in vacuum, at 0 K, with the film strained to the substrate. Indices are on the axes of each space group's standard setting. Each crystal was relaxed beforehand in r²SCAN+rVV10 in VASP. The learned potential PET-MAD ranked its faces and endings, and with D3 chose the arrangement, and but for magnetic metals and some other magnets set the film's thinning and inner displacements and each slab's far face, which DFT holds as they are. r²SCAN+rVV10 in our DFT code (PAW, 480 eV, dipole correction) relaxed up to 6 Å on each side of the interface, and the same atoms of each slab alone, for up to three pairs of endings. The values are those of the pair with the highest work of separation less the cost of its two cuts, which is the potential's less what the bare slabs gain in DFT. Band edges are those of the unstrained bulk crystals in HSE06, plus any spin–orbit shift from r²SCAN in VASP, lined up by the atoms' potentials in each slab's middle, and followed to the interface along any field there.", "check_against_measurements": {"summary": "The barriers were compared with published measurements on 249 pairs, whatever face was measured and with a pair's two barriers related by its measured gap, and were 0.45 eV off for electrons and 0.53 for holes (root mean square), with the largest misses on wide gaps. Their differences between two substrates under one metal beat predicting none, though for electrons only narrowly without the gaps of over 5 eV, but those between two metals on one substrate didn't: they were 0.44 eV off against 0.38, though 70% of those measured at 0.2 eV or more had the right sign. The works were compared with those of 62 pairs, mostly from liquid drops on ceramics or glass and then raised by 28% (the median by which the solid metals' calculated surface energies exceed their liquids' measured surface tensions), and were 0.76 J/m² too high on average, most of all on nitrides, SiC and diamond, and their differences were worse than predicting none (1.04 against 0.54 J/m²). The dipole is unchecked. Where two metals' barriers were calculated to differ by 0.65 eV or more, the measured difference was typically a third of that, so a ranking of metals is the calculation's, and may not hold in real contacts. The 25 electron barriers that were calculated at 0.6 eV or less, with 1.5 eV or more for holes, were 0.5 eV too low on average. About a fifth of the library was added after this comparison: most of its magnets, ordered alloys and semimetals, every crystal of over 24 atoms, and those with Pr, Nd or a noble gas. Eleven electron barriers with those metals, seven of them Cr's, were then 0.77 eV off, or 0.43 without Cr on BN, which was 2.2 eV too low. Three more were stopped unfinished.", "properties": {"electron barrier": {"bar": "missed, with an error in a change of substrate of 0.63 eV, against a bar of 0.40 and 1.31 for predicting no change", "least_change_taken_as_resolved": "0.65 eV"}, "hole barrier": {"bar": "missed, with an error in a change of substrate of 0.80 eV, against a bar of 0.40 and 1.71 for predicting no change", "least_change_taken_as_resolved": "0.8 eV"}}, "failed": {"a barrier's change between two metals on one substrate": "an error of 0.44 eV, against a bar of 0.40 and 0.38 for predicting no change", "work of separation": "an error in a change of 1.04 J/m², against a bar of 0.45 and 0.54 for predicting no change"}}, "known_limit": "Against measurements of liquid metals on crystals with a gap, this method's works of separation did worse than predicting no change. They are those of ideal, clean faces, and can be many times the measured ones, above all on diamond, SiC and nitrides. Our DFT code often warns that a k-mesh, which is shifted off Γ, lacks the crystal's symmetry. For 107 bulk crystals with that warning, the HSE06 gaps were within 0.1 eV of VASP's. Its effect on the slabs is untested.", "warnings": ["Nothing tests whether the two crystals would react, or whether this interface could be grown. Other faces, endings or oxygen contents can give very different values."], "substrate": {"formula": "Al2O3", "space_group": "R-3c", "lattice_lengths_A": [4.749, 4.749, 12.952], "face": "(0001)", "cells_in_the_ending": 1, "outer_planes_before_relaxing": "Al, O₃ at 0.8 Å, Al at 1.7 Å, Al at 2.2 Å", "hse06_gap_eV": 8.2, "r2scan_rvv10_gap_without_spin_orbit_coupling_eV": 7.18, "spin_orbit_coupling_included": false, "bare_ionisation_energy_eV": 7.6, "bare_electron_affinity_eV": -0.59}, "film": {"formula": "Hf", "space_group": "P6_3/mmc", "lattice_lengths_A": [3.183, 3.183, 5.022], "face": "(0001)", "cells_in_the_ending": 1, "outer_planes_before_relaxing": "Hf, Hf at 2.5 Å", "note": "The lattice lengths are the unstrained crystal's, and the bare levels the strained film's.", "bare_work_function_eV": 4.64}, "fit": "9 cells of Hf(0001) on 4 of Al₂O₃(0001), with [2-1-10] along [1-210], in 78.1 Å² and 205 atoms; the film is strained by −0.5% and −0.5% in the plane and +0.2% along its normal", "values": {"electron_barrier_eV": 3.77, "hole_barrier_eV": 4.43, "work_of_separation_J_per_m2": 1.73, "shortest_distance_across_A": 2.23, "interface_dipole_eV": 1.46}, "standard_errors": {}, "definitions": {"electron_barrier_eV": "The substrate's conduction edge less the Fermi level.", "hole_barrier_eV": "The Fermi level less the substrate's valence edge.", "work_of_separation_J_per_m2": "The energy to part the interface into two relaxed slabs, with the film still strained.", "shortest_distance_across_A": "The shortest distance between an atom of the substrate and one of the film.", "interface_dipole_eV": "How far joining raises the film's levels against the substrate's, from where a common vacuum level puts them."}, "search": ["the learned potential PET-MAD, with D3's dispersion, relaxed 32 placings, and has a work of separation of 1.78 J/m² for this one", "Al₂O₃ ends, before relaxing and in one cell of its face, in Al, O₃ at 0.8 Å, Al at 1.7 Å, Al at 2.2 Å", "Hf ends, before relaxing and in one cell of its face, in Hf, Hf at 2.5 Å"], "other_endings": [], "bonding": "shortest distance across 2.23 Å (Hf–O, the film's atom first); contacts within 1.17 times their covalent radii and 0.7 Å of both atoms' shortest: Hf–O 10.2 per nm² at 2.23–2.67 Å, Hf–Al 14.1 per nm² at 2.72–3.15 Å", "structure": {"cell_A": [[9.498, 0.0, 0.0], [-4.749, 8.226, 0.0], [0.0, 0.0, 43.2]], "symbols": "Al O O O Al Al O O O Al Al O O O Al Al O O O Al Al O O O Al Al O O O Al Al O O O Al Al O O O Al Al O O O Al Al O O O Al Al O O O Al Al O O O Al Al O O O Al Al O O O Al Al O O O Al Al O O O Al Al O O O Al Al O O O Al Al O O O Al Al O O O Al Al O O O Al Al O O O Al Al O O O Al Al O O O Al Al O O O Al Al O O O Al Al O O O Al Al O O O Al Al O O O Al Al O O O Al Al O O O Al Al O O O Al Hf Hf Hf Hf Hf Hf Hf Hf Hf Hf Hf Hf Hf Hf Hf Hf Hf Hf Hf Hf Hf Hf Hf Hf Hf Hf Hf Hf Hf Hf Hf Hf Hf Hf Hf Hf Hf Hf Hf Hf Hf Hf Hf Hf Hf", "substrate_atoms": 160, "positions_from_the_learned_potential_A": [[0.0, 2.74, 7.51], [0.8, 1.27, 7.71], [0.87, 4.17, 7.71], [3.07, 2.78, 7.71], [2.37, 1.37, 8.59], [7.12, 4.11, 8.85], [1.64, 0.09, 9.85], [3.85, 1.37, 9.85], [1.63, 2.65, 9.85], [0.0, 2.74, 10.73], [2.37, 1.37, 11.19], [0.73, 4.0, 12.03], [-1.45, 2.74, 12.03], [0.73, 1.48, 12.03], [2.37, 4.11, 12.87], [0.0, 2.74, 13.35], [1.65, 2.85, 14.19], [-0.92, 4.11, 14.19], [4.02, 1.26, 14.19], [2.37, 1.37, 15.03], [0.0, 0.0, 15.51], [3.1, 2.63, 16.35], [0.92, 1.37, 16.35], [3.1, 0.11, 16.35], [-0.0, 2.74, 17.19], [2.37, 1.37, 17.67], [-0.73, 1.48, 18.51], [1.45, 2.74, 18.51], [-0.73, 4.0, 18.51], [2.37, 4.11, 19.33], [-0.01, 2.74, 19.84], [0.76, 1.28, 20.67], [0.92, 4.11, 20.69], [3.12, 2.84, 20.72], [2.37, 1.36, 21.66], [-0.0, 0.01, 21.92], [1.55, 0.12, 22.85], [3.89, 1.26, 22.85], [1.73, 2.74, 22.94], [-0.04, 2.73, 23.45], [-2.37, 6.86, 7.51], [-1.57, 5.38, 7.71], [3.25, 0.06, 7.71], [0.7, 6.89, 7.71], [0.0, 5.48, 8.59], [4.75, 8.23, 8.85], [-0.74, 4.2, 9.85], [1.48, 5.48, 9.85], [-0.74, 6.76, 9.85], [-2.37, 6.85, 10.73], [-0.0, 5.48, 11.19], [-1.65, 8.11, 12.03], [-3.83, 6.85, 12.03], [-1.65, 5.6, 12.03], [-0.0, 8.23, 12.87], [-2.37, 6.85, 13.35], [-0.73, 6.97, 14.19], [-3.29, 8.23, 14.19], [1.65, 5.37, 14.19], [-0.0, 5.48, 15.03], [-2.37, 4.11, 15.51], [0.73, 6.74, 16.35], [-1.45, 5.48, 16.35], [0.73, 4.22, 16.35], [-2.37, 6.85, 17.19], [0.0, 5.48, 17.67], [-3.1, 5.6, 18.51], [-0.92, 6.85, 18.51], [-3.1, 8.11, 18.51], [0.0, 8.22, 19.32], [-2.36, 6.86, 19.82], [-1.65, 5.39, 20.68], [3.28, 0.02, 20.66], [0.72, 6.94, 20.66], [-0.01, 5.47, 21.68], [-2.35, 4.13, 21.95], [-0.77, 4.18, 22.78], [1.5, 5.45, 22.85], [-0.72, 6.82, 22.79], [-2.37, 6.9, 23.34], [4.75, 2.74, 7.51], [5.55, 1.27, 7.71], [5.62, 4.17, 7.71], [7.82, 2.78, 7.71], [7.12, 1.37, 8.59], [2.37, 4.11, 8.85], [6.39, 0.09, 9.85], [8.6, 1.37, 9.85], [6.38, 2.65, 9.85], [4.75, 2.74, 10.73], [7.12, 1.37, 11.19], [5.48, 4.0, 12.03], [3.29, 2.74, 12.03], [5.48, 1.48, 12.03], [7.12, 4.11, 12.87], [4.75, 2.74, 13.35], [6.4, 2.85, 14.19], [3.83, 4.11, 14.19], [8.77, 1.26, 14.19], [7.12, 1.37, 15.03], [4.75, 0.0, 15.51], [7.85, 2.63, 16.35], [5.67, 1.37, 16.35], [7.85, 0.11, 16.35], [4.75, 2.74, 17.19], [7.12, 1.37, 17.67], [4.02, 1.48, 18.51], [6.2, 2.74, 18.51], [4.02, 4.0, 18.51], [-2.37, 4.11, 19.34], [4.75, 2.73, 19.82], [5.5, 1.29, 20.69], [5.65, 4.11, 20.69], [7.83, 2.84, 20.67], [7.15, 1.38, 21.66], [0.01, 8.21, 21.88], [6.32, 0.12, 22.79], [8.65, 1.33, 22.76], [6.47, 2.75, 22.95], [4.76, 2.71, 23.28], [2.38, 6.86, 7.51], [3.18, 5.38, 7.71], [8.0, 0.06, 7.71], [5.45, 6.89, 7.71], [4.75, 5.48, 8.59], [0.0, 8.23, 8.85], [4.01, 4.2, 9.85], [6.23, 5.48, 9.85], [4.01, 6.76, 9.85], [2.37, 6.85, 10.73], [4.75, 5.48, 11.19], [3.1, 8.11, 12.03], [0.92, 6.85, 12.03], [3.1, 5.6, 12.03], [4.75, 8.23, 12.87], [2.37, 6.85, 13.35], [4.02, 6.97, 14.19], [1.45, 8.23, 14.19], [6.4, 5.37, 14.19], [4.75, 5.48, 15.03], [2.37, 4.11, 15.51], [5.48, 6.74, 16.35], [3.29, 5.48, 16.35], [5.48, 4.22, 16.35], [2.37, 6.85, 17.19], [4.75, 5.48, 17.67], [1.65, 5.6, 18.51], [3.83, 6.85, 18.51], [1.65, 8.11, 18.51], [0.0, 0.0, 19.33], [2.37, 6.86, 19.82], [3.12, 5.37, 20.66], [3.29, 8.22, 20.67], [-4.01, 6.96, 20.66], [4.76, 5.5, 21.53], [2.36, 4.14, 21.93], [3.97, 4.24, 22.86], [6.21, 5.46, 22.83], [4.05, 6.75, 22.79], [2.34, 6.9, 23.33], [7.7, 0.18, 35.69], [-0.21, 1.09, 33.26], [7.71, 0.18, 30.69], [-0.21, 0.99, 28.28], [7.74, 0.03, 25.82], [1.37, 0.18, 35.69], [2.96, 1.09, 33.26], [1.37, 0.18, 30.69], [2.95, 1.12, 27.97], [1.35, 0.07, 25.66], [4.54, 0.18, 35.69], [6.12, 1.09, 33.26], [4.54, 0.18, 30.69], [6.1, 1.1, 28.06], [4.53, 0.39, 25.34], [4.54, 5.66, 35.69], [-3.38, 6.58, 33.26], [4.54, 5.67, 30.69], [-3.41, 6.58, 28.2], [4.6, 5.56, 24.66], [-1.8, 5.66, 35.69], [-0.21, 6.58, 33.26], [-1.79, 5.67, 30.69], [-0.18, 6.61, 28.0], [-1.92, 5.56, 25.84], [1.37, 5.66, 35.69], [2.96, 6.58, 33.26], [1.37, 5.67, 30.69], [2.97, 6.53, 28.24], [1.56, 5.53, 25.71], [6.12, 2.92, 35.69], [-1.79, 3.84, 33.26], [6.12, 2.92, 30.69], [-1.9, 3.88, 28.28], [6.49, 2.79, 25.45], [-0.21, 2.92, 35.69], [1.37, 3.84, 33.26], [-0.21, 2.92, 30.69], [1.48, 3.9, 28.27], [-0.16, 2.93, 26.21], [2.95, 2.92, 35.69], [4.54, 3.84, 33.26], [2.96, 2.92, 30.69], [4.53, 3.85, 27.76], [2.53, 2.8, 25.08]], "relaxed_positions_A": [[0.0, 2.74, 7.51], [0.8, 1.27, 7.71], [0.87, 4.17, 7.71], [3.07, 2.78, 7.71], [2.37, 1.37, 8.59], [7.12, 4.11, 8.85], [1.64, 0.09, 9.85], [3.85, 1.37, 9.85], [1.63, 2.65, 9.85], [0.0, 2.74, 10.73], [2.37, 1.37, 11.19], [0.73, 4.0, 12.03], [-1.45, 2.74, 12.03], [0.73, 1.48, 12.03], [2.37, 4.11, 12.87], [0.0, 2.74, 13.35], [1.65, 2.85, 14.19], [-0.92, 4.11, 14.19], [4.02, 1.26, 14.19], [2.37, 1.37, 15.03], [0.0, 0.0, 15.51], [3.1, 2.63, 16.35], [0.92, 1.37, 16.35], [3.1, 0.11, 16.35], [0.0, 2.74, 17.19], [2.37, 1.37, 17.67], [-0.73, 1.48, 18.51], [1.45, 2.74, 18.51], [-0.73, 4.0, 18.51], [2.36, 4.11, 19.34], [-0.01, 2.75, 19.85], [0.75, 1.28, 20.67], [0.92, 4.11, 20.68], [3.12, 2.83, 20.74], [2.35, 1.36, 21.67], [-0.01, 0.02, 21.94], [1.57, 0.1, 22.81], [3.9, 1.28, 22.91], [1.71, 2.74, 22.96], [-0.09, 2.75, 23.52], [-2.37, 6.86, 7.51], [-1.57, 5.38, 7.71], [3.25, 0.06, 7.71], [0.7, 6.89, 7.71], [0.0, 5.48, 8.59], [4.75, 8.23, 8.85], [-0.74, 4.2, 9.85], [1.48, 5.48, 9.85], [-0.74, 6.76, 9.85], [-2.37, 6.85, 10.73], [-0.0, 5.48, 11.19], [-1.65, 8.11, 12.03], [-3.83, 6.85, 12.03], [-1.65, 5.6, 12.03], [0.0, 8.23, 12.87], [-2.37, 6.85, 13.35], [-0.73, 6.97, 14.19], [-3.29, 8.23, 14.19], [1.65, 5.37, 14.19], [0.0, 5.48, 15.03], [-2.37, 4.11, 15.51], [0.73, 6.74, 16.35], [-1.45, 5.48, 16.35], [0.73, 4.22, 16.35], [-2.37, 6.85, 17.19], [0.0, 5.48, 17.67], [-3.1, 5.6, 18.51], [-0.92, 6.85, 18.51], [-3.1, 8.11, 18.51], [0.0, 8.22, 19.32], [-2.37, 6.87, 19.83], [-1.64, 5.41, 20.7], [3.28, 0.03, 20.67], [0.72, 6.95, 20.67], [0.0, 5.48, 21.71], [-2.35, 4.14, 21.94], [-0.79, 4.21, 22.78], [1.52, 5.46, 22.81], [-0.69, 6.89, 22.89], [-2.38, 6.88, 23.4], [4.75, 2.74, 7.51], [5.55, 1.27, 7.71], [5.62, 4.17, 7.71], [7.82, 2.78, 7.71], [7.12, 1.37, 8.59], [2.37, 4.11, 8.85], [6.39, 0.09, 9.85], [8.6, 1.37, 9.85], [6.38, 2.65, 9.85], [4.75, 2.74, 10.73], [7.12, 1.37, 11.19], [5.48, 4.0, 12.03], [3.29, 2.74, 12.03], [5.48, 1.48, 12.03], [7.12, 4.11, 12.87], [4.75, 2.74, 13.35], [6.4, 2.85, 14.19], [3.83, 4.11, 14.19], [8.77, 1.26, 14.19], [7.12, 1.37, 15.03], [4.75, 0.0, 15.51], [7.85, 2.63, 16.35], [5.67, 1.37, 16.35], [7.85, 0.11, 16.35], [4.75, 2.74, 17.19], [7.12, 1.37, 17.67], [4.02, 1.48, 18.51], [6.2, 2.74, 18.51], [4.02, 4.0, 18.51], [-2.37, 4.11, 19.34], [4.75, 2.74, 19.83], [5.49, 1.29, 20.7], [5.65, 4.12, 20.68], [7.83, 2.85, 20.66], [7.15, 1.39, 21.68], [-0.0, 8.23, 21.86], [6.26, 0.14, 22.86], [8.64, 1.34, 22.77], [6.47, 2.75, 22.9], [4.8, 2.74, 23.31], [2.38, 6.86, 7.51], [3.18, 5.38, 7.71], [8.0, 0.06, 7.71], [5.45, 6.89, 7.71], [4.75, 5.48, 8.59], [0.0, 8.23, 8.85], [4.01, 4.2, 9.85], [6.23, 5.48, 9.85], [4.01, 6.76, 9.85], [2.37, 6.85, 10.73], [4.75, 5.48, 11.19], [3.1, 8.11, 12.03], [0.92, 6.85, 12.03], [3.1, 5.6, 12.03], [4.75, 8.23, 12.87], [2.37, 6.85, 13.35], [4.02, 6.97, 14.19], [1.45, 8.23, 14.19], [6.4, 5.37, 14.19], [4.75, 5.48, 15.03], [2.37, 4.11, 15.51], [5.48, 6.74, 16.35], [3.29, 5.48, 16.35], [5.48, 4.22, 16.35], [2.37, 6.85, 17.19], [4.75, 5.48, 17.67], [1.65, 5.6, 18.51], [3.83, 6.85, 18.51], [1.65, 8.11, 18.51], [-0.0, 0.01, 19.34], [2.37, 6.86, 19.83], [3.12, 5.37, 20.65], [3.27, 8.22, 20.69], [-4.03, 6.97, 20.65], [4.75, 5.5, 21.52], [2.35, 4.14, 21.93], [3.97, 4.23, 22.86], [6.18, 5.47, 22.8], [4.02, 6.76, 22.8], [2.32, 6.89, 23.39], [7.76, 0.1, 35.64], [-0.15, 1.01, 33.22], [7.77, 0.1, 30.65], [-0.15, 0.92, 28.27], [7.89, -0.02, 25.82], [1.43, 0.1, 35.64], [3.02, 1.01, 33.22], [1.44, 0.1, 30.65], [3.04, 1.04, 27.96], [1.37, -0.01, 25.74], [4.6, 0.1, 35.64], [6.18, 1.01, 33.22], [4.6, 0.1, 30.65], [6.14, 1.0, 28.0], [4.65, 0.15, 24.98], [4.6, 5.58, 35.64], [-3.31, 6.49, 33.22], [4.6, 5.58, 30.65], [-3.34, 6.49, 28.19], [4.67, 5.56, 24.61], [-1.73, 5.58, 35.64], [-0.15, 6.49, 33.22], [-1.73, 5.58, 30.65], [-0.14, 6.52, 27.98], [-1.9, 5.48, 25.86], [1.43, 5.58, 35.64], [3.02, 6.49, 33.22], [1.44, 5.58, 30.65], [3.03, 6.5, 28.23], [1.63, 5.5, 25.75], [6.18, 2.84, 35.64], [-1.73, 3.75, 33.22], [6.19, 2.84, 30.65], [-1.84, 3.79, 28.29], [6.55, 2.74, 25.51], [-0.15, 2.84, 35.64], [1.44, 3.75, 33.22], [-0.15, 2.84, 30.65], [1.56, 3.81, 28.26], [-0.1, 2.86, 26.23], [3.02, 2.84, 35.64], [4.6, 3.75, 33.22], [3.02, 2.84, 30.65], [4.6, 3.79, 27.81], [2.55, 2.72, 25.02]], "largest_force_eV_per_A": 0.059}, "run_times": ["structure search with the learned potential PET-MAD and D3 (205 atoms): 512 s on 16 vCPUs (Intel Xeon).", "r²SCAN+rVV10 potentials and edges of a bulk crystal in our DFT code (10 atoms): 8 s on 16 vCPUs (AMD EPYC).", "HSE06 band edges of a bulk crystal in our DFT code (10 atoms): 20 s on 16 vCPUs (Intel Xeon).", "r²SCAN+rVV10 relaxation of a slab in our DFT code, 3 runs (45 to 205 atoms): 52 to 411 s each on 16 vCPUs (AMD EPYC).", "r²SCAN+rVV10 single point of a slab in our DFT code, 3 runs (45 to 205 atoms): 103 to 450 s each on 16 vCPUs (AMD EPYC)."]}